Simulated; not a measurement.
{"series": "Diffusion of Mo along interfaces of Ru (hcp)", "what_changes": "the liner or cap", "about": "These values are gathered from the members' own records, and the series may have further members that aren't given here. A pair of members is compared in the methods that have both. The methods disagree on it if two put it in opposite orders, each by more than any stated margin, and it's otherwise too close to tell if one is within that margin. Signs are counted likewise. A percentage is null where the mean size is within the margin. Agreement between methods doesn't show that they're right.", "quantities": [{"quantity": "activation energy in the easiest direction, in eV", "methods_and_checks": [{"for": ["coincidence interface of Ru(0001) with N-terminated TiN(111)", "coincidence interface of Ru(0001) with N-terminated WC-type TaN(0001)", "coincidence interface of Ru(0001) with N-terminated wurtzite AlN(000-1)", "coincidence interface of Ru(0001) with O-terminated α-quartz SiO2(0001)", "coincidence interface of Ru(0001) with Si-terminated 3C-SiC(111)", "coincidence interface of Ru(0001) with Ta-terminated WC-type TaN(0001)", "coincidence interface of Ru(0001) with Ti(0001)", "coincidence interface of Ru(0001) with Ti-terminated TiN(111)", "coincidence interface of Ru(0001) with TiN(001)", "coincidence interface of Ru(0001) with bcc Ta(110)", "coincidence interface of Ru(0001) with β-Si3N4(0001)"], "about": "r²SCAN forms and saddles in the DFT code, from a learned potential's search, with the other methods as single points on those structures, scaled to their own lattices. They're at 0 K, with one defect in a small periodic cell. Each activation energy counts from the lowest state in its own cell, so an interface that binds the mover can have a higher one than the crystal and still carry more. H, B, C, N and O were made to travel only as interstitials. Guests weren't tried inside the liner or cap. This sort missed its lab check, of activation energies along wires' interfaces. Differences between liners or caps were off by 0.39 eV, or 128% of their measured size. Real liners and caps are often amorphous, and ours are crystals."}, {"for": ["coincidence interface of Ru(0001) with two sheets of graphene"], "about": "r²SCAN+rVV10 forms and saddles in the DFT code, from a learned potential's search, with the other methods as single points on those structures, scaled to their own lattices. They're at 0 K, with one defect in a small periodic cell. Each activation energy counts from the lowest state in its own cell, so an interface that binds the mover can have a higher one than the crystal and still carry more. H, B, C, N and O were made to travel only as interstitials. Guests weren't tried inside the liner or cap. This sort missed its lab check, of activation energies along wires' interfaces. Differences between liners or caps were off by 0.39 eV, or 128% of their measured size. Real liners and caps are often amorphous, and ours are crystals."}], "members": [{"member": "coincidence interface of Ru(0001) with N-terminated TiN(111)", "r²SCAN": 3.39, "PBEsol": 4.0, "RPBE": 3.09}, {"member": "coincidence interface of Ru(0001) with N-terminated WC-type TaN(0001)", "r²SCAN": 2.98, "PBEsol": 3.39, "RPBE": 2.72}, {"member": "coincidence interface of Ru(0001) with N-terminated wurtzite AlN(000-1)", "note": "For Mo in place of Ru, with one Ru vacancy, at the interface: at its highest point in either direction the two sides have sheared by 0.4 Å, which one defect couldn't do to a wide interface, so that barrier may depend on the cell's width.", "r²SCAN": 3.25, "PBEsol": 3.61, "RPBE": 2.97}, {"member": "coincidence interface of Ru(0001) with O-terminated α-quartz SiO2(0001)", "note": "For Mo in place of Ru, with one Ru vacancy, at the interface: at its highest point in either direction the two sides have sheared by 0.4 Å, which one defect couldn't do to a wide interface, so that barrier may depend on the cell's width. For Mo as an interstitial, or on a site beside an interstitial Ru atom, at the interface: the host can rebuild around it into a structure that is 0.18 eV lower in r²SCAN, at the relaxations' settings. That was set aside, so its forms here are only metastable, and a route through rebuilt ones might have a lower top.", "r²SCAN": 2.7, "PBEsol": 3.01, "RPBE": 2.72}, {"member": "coincidence interface of Ru(0001) with Si-terminated 3C-SiC(111)", "r²SCAN": 4.45, "PBEsol": 4.57, "RPBE": 4.15}, {"member": "coincidence interface of Ru(0001) with Ta-terminated WC-type TaN(0001)", "note": "For Mo in place of Ru, with one Ru vacancy, at the interface: the host can rebuild around it into a structure that is 0.56 eV lower in r²SCAN, at the relaxations' settings. That was set aside, so its forms here are only metastable, and a route through rebuilt ones might have a lower top.", "r²SCAN": 4.16, "PBEsol": 4.41, "RPBE": 3.92}, {"member": "coincidence interface of Ru(0001) with Ti(0001)", "note": "For Mo in place of Ru, with one Ru vacancy, at the interface: at its highest point in either direction the two sides have sheared by 0.5 Å, which one defect couldn't do to a wide interface, so that barrier may depend on the cell's width. For Mo in place of Ru, with one Ru vacancy, at the interface: the host can rebuild around it into a structure that is 1.99 eV lower in r²SCAN, at the relaxations' settings. That was set aside, so its forms here are only metastable, and a route through rebuilt ones might have a lower top. For Mo as an interstitial, or on a site beside an interstitial Ru atom, at the interface: the host can rebuild around it into a structure that is 1.27 eV lower in r²SCAN, at the relaxations' settings. That was set aside, so its forms here are only metastable, and a route through rebuilt ones might have a lower top.", "r²SCAN": 2.75, "PBEsol": 2.34, "RPBE": 2.61}, {"member": "coincidence interface of Ru(0001) with Ti-terminated TiN(111)", "r²SCAN": 4.2, "PBEsol": 4.5, "RPBE": 3.96}, {"member": "coincidence interface of Ru(0001) with TiN(001)", "r²SCAN": 3.74, "PBEsol": 4.09, "RPBE": 3.53}, {"member": "coincidence interface of Ru(0001) with bcc Ta(110)", "note": "For Mo in place of Ru, with one Ru vacancy, at the interface: the host can rebuild around it into a structure that is 1.04 eV lower in r²SCAN, at the relaxations' settings. That was set aside, so its forms here are only metastable, and a route through rebuilt ones might have a lower top.", "r²SCAN": 3.98, "PBEsol": 4.19, "RPBE": 3.72}, {"member": "coincidence interface of Ru(0001) with two sheets of graphene", "note": "For Mo on a site, at the interface: in RPBE+D4, the program warns that its dispersion energy in the cell without the defect may not compare with other structures'. For Mo on a site, at the interface: in RPBE+D4, the program warns that its dispersion energy at its lowest form may not compare with other structures'. For Mo in place of Ru, with one Ru vacancy, at the interface: in RPBE+D4, the program warns that its dispersion energy in the cell without the defect may not compare with other structures'. For Mo in place of Ru, with one Ru vacancy, at the interface: in RPBE+D4, the program warns that its dispersion energy at its lowest form may not compare with other structures'. For Mo in place of Ru, with one Ru vacancy, at the interface: in RPBE+D4, the program warns that its dispersion energy at its highest point along [2-1-10] may not compare with other structures'.", "r²SCAN+rVV10": 3.49, "rev-vdW-DF2": 3.32, "RPBE+D4": 3.73}, {"member": "coincidence interface of Ru(0001) with β-Si3N4(0001)", "r²SCAN": 3.71, "PBEsol": 3.94, "RPBE": 3.49}], "agreement": {"margin": 0.05, "all methods": {"on_each_member's_sign": {"agree": 12, "disagree": 0}, "on_each_pair's_order": {"agree": 50, "disagree": 1, "too_close_to_tell": 4}}, "PBEsol against r²SCAN": {"on_each_member's_sign": {"agree": 11, "disagree": 0}, "on_each_pair's_order": {"agree": 51, "disagree": 1, "too_close_to_tell": 3}, "mean_difference": 0.249, "mean_absolute_difference_as_percent_of_the_mean_size": 9.1, "mean_absolute_difference_in_changes_between_members_as_percent_of_their_mean_size": 35.2}, "RPBE against r²SCAN": {"on_each_member's_sign": {"agree": 11, "disagree": 0}, "on_each_pair's_order": {"agree": 51, "disagree": 0, "too_close_to_tell": 4}, "mean_difference": -0.221, "mean_absolute_difference_as_percent_of_the_mean_size": 6.3, "mean_absolute_difference_in_changes_between_members_as_percent_of_their_mean_size": 12.8}}}, {"quantity": "segregation energy of the lowest state, in eV (negative where it's bound)", "methods_and_checks": [{"for": ["coincidence interface of Ru(0001) with N-terminated TiN(111)", "coincidence interface of Ru(0001) with N-terminated WC-type TaN(0001)", "coincidence interface of Ru(0001) with N-terminated wurtzite AlN(000-1)", "coincidence interface of Ru(0001) with O-terminated α-quartz SiO2(0001)", "coincidence interface of Ru(0001) with Si-terminated 3C-SiC(111)", "coincidence interface of Ru(0001) with Ta-terminated WC-type TaN(0001)", "coincidence interface of Ru(0001) with Ti(0001)", "coincidence interface of Ru(0001) with Ti-terminated TiN(111)", "coincidence interface of Ru(0001) with TiN(001)", "coincidence interface of Ru(0001) with bcc Ta(110)", "coincidence interface of Ru(0001) with β-Si3N4(0001)"], "about": "r²SCAN forms and saddles in the DFT code, from a learned potential's search, with the other methods as single points on those structures, scaled to their own lattices. They're at 0 K, with one defect in a small periodic cell. Each activation energy counts from the lowest state in its own cell, so an interface that binds the mover can have a higher one than the crystal and still carry more. H, B, C, N and O were made to travel only as interstitials. Guests weren't tried inside the liner or cap. This sort missed its lab check, of activation energies along wires' interfaces. Differences between liners or caps were off by 0.39 eV, or 128% of their measured size. Real liners and caps are often amorphous, and ours are crystals."}, {"for": ["coincidence interface of Ru(0001) with two sheets of graphene"], "about": "r²SCAN+rVV10 forms and saddles in the DFT code, from a learned potential's search, with the other methods as single points on those structures, scaled to their own lattices. They're at 0 K, with one defect in a small periodic cell. Each activation energy counts from the lowest state in its own cell, so an interface that binds the mover can have a higher one than the crystal and still carry more. H, B, C, N and O were made to travel only as interstitials. Guests weren't tried inside the liner or cap. This sort missed its lab check, of activation energies along wires' interfaces. Differences between liners or caps were off by 0.39 eV, or 128% of their measured size. Real liners and caps are often amorphous, and ours are crystals."}], "members": [{"member": "coincidence interface of Ru(0001) with N-terminated TiN(111)", "r²SCAN": -1.0, "PBEsol": -1.17, "RPBE": -0.95}, {"member": "coincidence interface of Ru(0001) with N-terminated WC-type TaN(0001)", "r²SCAN": -0.88, "PBEsol": -0.95, "RPBE": -0.77}, {"member": "coincidence interface of Ru(0001) with N-terminated wurtzite AlN(000-1)", "note": "For Mo in place of Ru, with one Ru vacancy, at the interface: at its highest point in either direction the two sides have sheared by 0.4 Å, which one defect couldn't do to a wide interface, so that barrier may depend on the cell's width.", "r²SCAN": -0.68, "PBEsol": -0.76, "RPBE": -0.55}, {"member": "coincidence interface of Ru(0001) with O-terminated α-quartz SiO2(0001)", "note": "For Mo in place of Ru, with one Ru vacancy, at the interface: at its highest point in either direction the two sides have sheared by 0.4 Å, which one defect couldn't do to a wide interface, so that barrier may depend on the cell's width. For Mo as an interstitial, or on a site beside an interstitial Ru atom, at the interface: the host can rebuild around it into a structure that is 0.18 eV lower in r²SCAN, at the relaxations' settings. That was set aside, so its forms here are only metastable, and a route through rebuilt ones might have a lower top.", "r²SCAN": -1.19, "PBEsol": -1.15, "RPBE": -1.01}, {"member": "coincidence interface of Ru(0001) with Si-terminated 3C-SiC(111)", "r²SCAN": -0.43, "PBEsol": -0.46, "RPBE": -0.37}, {"member": "coincidence interface of Ru(0001) with Ta-terminated WC-type TaN(0001)", "note": "For Mo in place of Ru, with one Ru vacancy, at the interface: the host can rebuild around it into a structure that is 0.56 eV lower in r²SCAN, at the relaxations' settings. That was set aside, so its forms here are only metastable, and a route through rebuilt ones might have a lower top.", "r²SCAN": -0.12, "PBEsol": -0.12, "RPBE": -0.11}, {"member": "coincidence interface of Ru(0001) with Ti(0001)", "note": "For Mo in place of Ru, with one Ru vacancy, at the interface: at its highest point in either direction the two sides have sheared by 0.5 Å, which one defect couldn't do to a wide interface, so that barrier may depend on the cell's width. For Mo in place of Ru, with one Ru vacancy, at the interface: the host can rebuild around it into a structure that is 1.99 eV lower in r²SCAN, at the relaxations' settings. That was set aside, so its forms here are only metastable, and a route through rebuilt ones might have a lower top. For Mo as an interstitial, or on a site beside an interstitial Ru atom, at the interface: the host can rebuild around it into a structure that is 1.27 eV lower in r²SCAN, at the relaxations' settings. That was set aside, so its forms here are only metastable, and a route through rebuilt ones might have a lower top.", "r²SCAN": -0.12, "PBEsol": -0.12, "RPBE": -0.1}, {"member": "coincidence interface of Ru(0001) with Ti-terminated TiN(111)", "r²SCAN": -0.11, "PBEsol": -0.1, "RPBE": -0.09}, {"member": "coincidence interface of Ru(0001) with TiN(001)", "r²SCAN": -0.33, "PBEsol": -0.33, "RPBE": -0.3}, {"member": "coincidence interface of Ru(0001) with bcc Ta(110)", "note": "For Mo in place of Ru, with one Ru vacancy, at the interface: the host can rebuild around it into a structure that is 1.04 eV lower in r²SCAN, at the relaxations' settings. That was set aside, so its forms here are only metastable, and a route through rebuilt ones might have a lower top.", "r²SCAN": -0.1, "PBEsol": -0.11, "RPBE": -0.1}, {"member": "coincidence interface of Ru(0001) with two sheets of graphene", "note": "For Mo on a site, at the interface: in RPBE+D4, the program warns that its dispersion energy in the cell without the defect may not compare with other structures'. For Mo on a site, at the interface: in RPBE+D4, the program warns that its dispersion energy at its lowest form may not compare with other structures'. For Mo in place of Ru, with one Ru vacancy, at the interface: in RPBE+D4, the program warns that its dispersion energy in the cell without the defect may not compare with other structures'. For Mo in place of Ru, with one Ru vacancy, at the interface: in RPBE+D4, the program warns that its dispersion energy at its lowest form may not compare with other structures'. For Mo in place of Ru, with one Ru vacancy, at the interface: in RPBE+D4, the program warns that its dispersion energy at its highest point along [2-1-10] may not compare with other structures'.", "r²SCAN+rVV10": -0.37, "rev-vdW-DF2": -0.34, "RPBE+D4": -0.33}, {"member": "coincidence interface of Ru(0001) with β-Si3N4(0001)", "r²SCAN": -0.54, "PBEsol": -0.5, "RPBE": -0.47}], "agreement": {"margin": 0.05, "all methods": {"on_each_member's_sign": {"agree": 12, "disagree": 0}, "on_each_pair's_order": {"agree": 47, "disagree": 0, "too_close_to_tell": 8}}, "PBEsol against r²SCAN": {"on_each_member's_sign": {"agree": 11, "disagree": 0}, "on_each_pair's_order": {"agree": 47, "disagree": 0, "too_close_to_tell": 8}, "mean_difference": -0.0245, "mean_absolute_difference_as_percent_of_the_mean_size": 8.2, "mean_absolute_difference_in_changes_between_members_as_percent_of_their_mean_size": 14.6}, "RPBE against r²SCAN": {"on_each_member's_sign": {"agree": 11, "disagree": 0}, "on_each_pair's_order": {"agree": 49, "disagree": 0, "too_close_to_tell": 6}, "mean_difference": 0.0618, "mean_absolute_difference_as_percent_of_the_mean_size": 12.4, "mean_absolute_difference_in_changes_between_members_as_percent_of_their_mean_size": 14.1}}}, {"quantity": "activation energy in the easiest direction less the perfect crystal's, in eV", "methods_and_checks": [{"for": ["coincidence interface of Ru(0001) with N-terminated TiN(111)", "coincidence interface of Ru(0001) with N-terminated WC-type TaN(0001)", "coincidence interface of Ru(0001) with N-terminated wurtzite AlN(000-1)", "coincidence interface of Ru(0001) with O-terminated α-quartz SiO2(0001)", "coincidence interface of Ru(0001) with Si-terminated 3C-SiC(111)", "coincidence interface of Ru(0001) with Ta-terminated WC-type TaN(0001)", "coincidence interface of Ru(0001) with Ti(0001)", "coincidence interface of Ru(0001) with Ti-terminated TiN(111)", "coincidence interface of Ru(0001) with TiN(001)", "coincidence interface of Ru(0001) with bcc Ta(110)", "coincidence interface of Ru(0001) with β-Si3N4(0001)"], "about": "r²SCAN forms and saddles in the DFT code, from a learned potential's search, with the other methods as single points on those structures, scaled to their own lattices. They're at 0 K, with one defect in a small periodic cell. Each activation energy counts from the lowest state in its own cell, so an interface that binds the mover can have a higher one than the crystal and still carry more. H, B, C, N and O were made to travel only as interstitials. Guests weren't tried inside the liner or cap. This sort missed its lab check, of activation energies along wires' interfaces. Differences between liners or caps were off by 0.39 eV, or 128% of their measured size. Real liners and caps are often amorphous, and ours are crystals."}, {"for": ["coincidence interface of Ru(0001) with two sheets of graphene"], "about": "r²SCAN+rVV10 forms and saddles in the DFT code, from a learned potential's search, with the other methods as single points on those structures, scaled to their own lattices. They're at 0 K, with one defect in a small periodic cell. Each activation energy counts from the lowest state in its own cell, so an interface that binds the mover can have a higher one than the crystal and still carry more. H, B, C, N and O were made to travel only as interstitials. Guests weren't tried inside the liner or cap. This sort missed its lab check, of activation energies along wires' interfaces. Differences between liners or caps were off by 0.39 eV, or 128% of their measured size. Real liners and caps are often amorphous, and ours are crystals."}], "members": [{"member": "coincidence interface of Ru(0001) with N-terminated TiN(111)", "r²SCAN": -1.87, "PBEsol": -1.55, "RPBE": -1.81}, {"member": "coincidence interface of Ru(0001) with N-terminated WC-type TaN(0001)", "r²SCAN": -2.28, "PBEsol": -2.16, "RPBE": -2.18}, {"member": "coincidence interface of Ru(0001) with N-terminated wurtzite AlN(000-1)", "note": "For Mo in place of Ru, with one Ru vacancy, at the interface: at its highest point in either direction the two sides have sheared by 0.4 Å, which one defect couldn't do to a wide interface, so that barrier may depend on the cell's width.", "r²SCAN": -2.01, "PBEsol": -1.94, "RPBE": -1.93}, {"member": "coincidence interface of Ru(0001) with O-terminated α-quartz SiO2(0001)", "note": "For Mo in place of Ru, with one Ru vacancy, at the interface: at its highest point in either direction the two sides have sheared by 0.4 Å, which one defect couldn't do to a wide interface, so that barrier may depend on the cell's width. For Mo as an interstitial, or on a site beside an interstitial Ru atom, at the interface: the host can rebuild around it into a structure that is 0.18 eV lower in r²SCAN, at the relaxations' settings. That was set aside, so its forms here are only metastable, and a route through rebuilt ones might have a lower top.", "r²SCAN": -2.56, "PBEsol": -2.55, "RPBE": -2.18}, {"member": "coincidence interface of Ru(0001) with Si-terminated 3C-SiC(111)", "r²SCAN": -0.81, "PBEsol": -0.98, "RPBE": -0.75}, {"member": "coincidence interface of Ru(0001) with Ta-terminated WC-type TaN(0001)", "note": "For Mo in place of Ru, with one Ru vacancy, at the interface: the host can rebuild around it into a structure that is 0.56 eV lower in r²SCAN, at the relaxations' settings. That was set aside, so its forms here are only metastable, and a route through rebuilt ones might have a lower top.", "r²SCAN": -1.1, "PBEsol": -1.14, "RPBE": -0.97}, {"member": "coincidence interface of Ru(0001) with Ti(0001)", "note": "For Mo in place of Ru, with one Ru vacancy, at the interface: at its highest point in either direction the two sides have sheared by 0.5 Å, which one defect couldn't do to a wide interface, so that barrier may depend on the cell's width. For Mo in place of Ru, with one Ru vacancy, at the interface: the host can rebuild around it into a structure that is 1.99 eV lower in r²SCAN, at the relaxations' settings. That was set aside, so its forms here are only metastable, and a route through rebuilt ones might have a lower top. For Mo as an interstitial, or on a site beside an interstitial Ru atom, at the interface: the host can rebuild around it into a structure that is 1.27 eV lower in r²SCAN, at the relaxations' settings. That was set aside, so its forms here are only metastable, and a route through rebuilt ones might have a lower top.", "r²SCAN": -2.51, "PBEsol": -3.21, "RPBE": -2.29}, {"member": "coincidence interface of Ru(0001) with Ti-terminated TiN(111)", "r²SCAN": -1.06, "PBEsol": -1.05, "RPBE": -0.93}, {"member": "coincidence interface of Ru(0001) with TiN(001)", "r²SCAN": -1.52, "PBEsol": -1.46, "RPBE": -1.37}, {"member": "coincidence interface of Ru(0001) with bcc Ta(110)", "note": "For Mo in place of Ru, with one Ru vacancy, at the interface: the host can rebuild around it into a structure that is 1.04 eV lower in r²SCAN, at the relaxations' settings. That was set aside, so its forms here are only metastable, and a route through rebuilt ones might have a lower top.", "r²SCAN": -1.28, "PBEsol": -1.37, "RPBE": -1.18}, {"member": "coincidence interface of Ru(0001) with two sheets of graphene", "note": "For Mo on a site, at the interface: in RPBE+D4, the program warns that its dispersion energy in the cell without the defect may not compare with other structures'. For Mo on a site, at the interface: in RPBE+D4, the program warns that its dispersion energy at its lowest form may not compare with other structures'. For Mo in place of Ru, with one Ru vacancy, at the interface: in RPBE+D4, the program warns that its dispersion energy in the cell without the defect may not compare with other structures'. For Mo in place of Ru, with one Ru vacancy, at the interface: in RPBE+D4, the program warns that its dispersion energy at its lowest form may not compare with other structures'. For Mo in place of Ru, with one Ru vacancy, at the interface: in RPBE+D4, the program warns that its dispersion energy at its highest point along [2-1-10] may not compare with other structures'.", "r²SCAN+rVV10": -1.98, "rev-vdW-DF2": -1.92, "RPBE+D4": -1.96}, {"member": "coincidence interface of Ru(0001) with β-Si3N4(0001)", "r²SCAN": -1.55, "PBEsol": -1.62, "RPBE": -1.41}], "agreement": {"margin": 0.05, "all methods": {"on_each_member's_sign": {"agree": 12, "disagree": 0}, "on_each_pair's_order": {"agree": 50, "disagree": 1, "too_close_to_tell": 4}}, "PBEsol against r²SCAN": {"on_each_member's_sign": {"agree": 11, "disagree": 0}, "on_each_pair's_order": {"agree": 51, "disagree": 1, "too_close_to_tell": 3}, "mean_difference": -0.0436, "mean_absolute_difference_as_percent_of_the_mean_size": 8.9, "mean_absolute_difference_in_changes_between_members_as_percent_of_their_mean_size": 35.4}, "RPBE against r²SCAN": {"on_each_member's_sign": {"agree": 11, "disagree": 0}, "on_each_pair's_order": {"agree": 51, "disagree": 0, "too_close_to_tell": 4}, "mean_difference": 0.141, "mean_absolute_difference_as_percent_of_the_mean_size": 8.4, "mean_absolute_difference_in_changes_between_members_as_percent_of_their_mean_size": 12.9}}}, {"quantity": "activation energy of that mover's dilute flux in the easiest direction less the perfect crystal's, in eV (with the segregation energy counted)", "methods_and_checks": [{"for": ["coincidence interface of Ru(0001) with N-terminated TiN(111)", "coincidence interface of Ru(0001) with N-terminated WC-type TaN(0001)", "coincidence interface of Ru(0001) with N-terminated wurtzite AlN(000-1)", "coincidence interface of Ru(0001) with O-terminated α-quartz SiO2(0001)", "coincidence interface of Ru(0001) with Si-terminated 3C-SiC(111)", "coincidence interface of Ru(0001) with Ta-terminated WC-type TaN(0001)", "coincidence interface of Ru(0001) with Ti(0001)", "coincidence interface of Ru(0001) with Ti-terminated TiN(111)", "coincidence interface of Ru(0001) with TiN(001)", "coincidence interface of Ru(0001) with bcc Ta(110)", "coincidence interface of Ru(0001) with β-Si3N4(0001)"], "about": "r²SCAN forms and saddles in the DFT code, from a learned potential's search, with the other methods as single points on those structures, scaled to their own lattices. They're at 0 K, with one defect in a small periodic cell. Each activation energy counts from the lowest state in its own cell, so an interface that binds the mover can have a higher one than the crystal and still carry more. H, B, C, N and O were made to travel only as interstitials. Guests weren't tried inside the liner or cap. This sort missed its lab check, of activation energies along wires' interfaces. Differences between liners or caps were off by 0.39 eV, or 128% of their measured size. Real liners and caps are often amorphous, and ours are crystals."}, {"for": ["coincidence interface of Ru(0001) with two sheets of graphene"], "about": "r²SCAN+rVV10 forms and saddles in the DFT code, from a learned potential's search, with the other methods as single points on those structures, scaled to their own lattices. They're at 0 K, with one defect in a small periodic cell. Each activation energy counts from the lowest state in its own cell, so an interface that binds the mover can have a higher one than the crystal and still carry more. H, B, C, N and O were made to travel only as interstitials. Guests weren't tried inside the liner or cap. This sort missed its lab check, of activation energies along wires' interfaces. Differences between liners or caps were off by 0.39 eV, or 128% of their measured size. Real liners and caps are often amorphous, and ours are crystals."}], "members": [{"member": "coincidence interface of Ru(0001) with N-terminated TiN(111)", "r²SCAN": -2.87, "PBEsol": -2.72, "RPBE": -2.76}, {"member": "coincidence interface of Ru(0001) with N-terminated WC-type TaN(0001)", "r²SCAN": -3.15, "PBEsol": -3.11, "RPBE": -2.95}, {"member": "coincidence interface of Ru(0001) with N-terminated wurtzite AlN(000-1)", "note": "For Mo in place of Ru, with one Ru vacancy, at the interface: at its highest point in either direction the two sides have sheared by 0.4 Å, which one defect couldn't do to a wide interface, so that barrier may depend on the cell's width.", "r²SCAN": -2.69, "PBEsol": -2.7, "RPBE": -2.48}, {"member": "coincidence interface of Ru(0001) with O-terminated α-quartz SiO2(0001)", "note": "For Mo in place of Ru, with one Ru vacancy, at the interface: at its highest point in either direction the two sides have sheared by 0.4 Å, which one defect couldn't do to a wide interface, so that barrier may depend on the cell's width. For Mo as an interstitial, or on a site beside an interstitial Ru atom, at the interface: the host can rebuild around it into a structure that is 0.18 eV lower in r²SCAN, at the relaxations' settings. That was set aside, so its forms here are only metastable, and a route through rebuilt ones might have a lower top.", "r²SCAN": -3.75, "PBEsol": -3.7, "RPBE": -3.19}, {"member": "coincidence interface of Ru(0001) with Si-terminated 3C-SiC(111)", "r²SCAN": -1.24, "PBEsol": -1.45, "RPBE": -1.12}, {"member": "coincidence interface of Ru(0001) with Ta-terminated WC-type TaN(0001)", "note": "For Mo in place of Ru, with one Ru vacancy, at the interface: the host can rebuild around it into a structure that is 0.56 eV lower in r²SCAN, at the relaxations' settings. That was set aside, so its forms here are only metastable, and a route through rebuilt ones might have a lower top.", "r²SCAN": -1.22, "PBEsol": -1.26, "RPBE": -1.08}, {"member": "coincidence interface of Ru(0001) with Ti(0001)", "note": "For Mo in place of Ru, with one Ru vacancy, at the interface: at its highest point in either direction the two sides have sheared by 0.5 Å, which one defect couldn't do to a wide interface, so that barrier may depend on the cell's width. For Mo in place of Ru, with one Ru vacancy, at the interface: the host can rebuild around it into a structure that is 1.99 eV lower in r²SCAN, at the relaxations' settings. That was set aside, so its forms here are only metastable, and a route through rebuilt ones might have a lower top. For Mo as an interstitial, or on a site beside an interstitial Ru atom, at the interface: the host can rebuild around it into a structure that is 1.27 eV lower in r²SCAN, at the relaxations' settings. That was set aside, so its forms here are only metastable, and a route through rebuilt ones might have a lower top.", "r²SCAN": -2.63, "PBEsol": -3.33, "RPBE": -2.39}, {"member": "coincidence interface of Ru(0001) with Ti-terminated TiN(111)", "r²SCAN": -1.17, "PBEsol": -1.16, "RPBE": -1.03}, {"member": "coincidence interface of Ru(0001) with TiN(001)", "r²SCAN": -1.85, "PBEsol": -1.79, "RPBE": -1.67}, {"member": "coincidence interface of Ru(0001) with bcc Ta(110)", "note": "For Mo in place of Ru, with one Ru vacancy, at the interface: the host can rebuild around it into a structure that is 1.04 eV lower in r²SCAN, at the relaxations' settings. That was set aside, so its forms here are only metastable, and a route through rebuilt ones might have a lower top.", "r²SCAN": -1.38, "PBEsol": -1.48, "RPBE": -1.27}, {"member": "coincidence interface of Ru(0001) with two sheets of graphene", "note": "For Mo on a site, at the interface: in RPBE+D4, the program warns that its dispersion energy in the cell without the defect may not compare with other structures'. For Mo on a site, at the interface: in RPBE+D4, the program warns that its dispersion energy at its lowest form may not compare with other structures'. For Mo in place of Ru, with one Ru vacancy, at the interface: in RPBE+D4, the program warns that its dispersion energy in the cell without the defect may not compare with other structures'. For Mo in place of Ru, with one Ru vacancy, at the interface: in RPBE+D4, the program warns that its dispersion energy at its lowest form may not compare with other structures'. For Mo in place of Ru, with one Ru vacancy, at the interface: in RPBE+D4, the program warns that its dispersion energy at its highest point along [2-1-10] may not compare with other structures'.", "r²SCAN+rVV10": -2.36, "rev-vdW-DF2": -2.26, "RPBE+D4": -2.29}, {"member": "coincidence interface of Ru(0001) with β-Si3N4(0001)", "r²SCAN": -2.09, "PBEsol": -2.12, "RPBE": -1.88}], "agreement": {"margin": 0.05, "all methods": {"on_each_member's_sign": {"agree": 12, "disagree": 0}, "on_each_pair's_order": {"agree": 48, "disagree": 3, "too_close_to_tell": 4}}, "PBEsol against r²SCAN": {"on_each_member's_sign": {"agree": 11, "disagree": 0}, "on_each_pair's_order": {"agree": 48, "disagree": 3, "too_close_to_tell": 4}, "mean_difference": -0.0709, "mean_absolute_difference_as_percent_of_the_mean_size": 5.8, "mean_absolute_difference_in_changes_between_members_as_percent_of_their_mean_size": 20.7}, "RPBE against r²SCAN": {"on_each_member's_sign": {"agree": 11, "disagree": 0}, "on_each_pair's_order": {"agree": 53, "disagree": 0, "too_close_to_tell": 2}, "mean_difference": 0.202, "mean_absolute_difference_as_percent_of_the_mean_size": 9.2, "mean_absolute_difference_in_changes_between_members_as_percent_of_their_mean_size": 11.2}}}]}